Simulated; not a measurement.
{"film": "amorphous Ga₂O₃", "defect": "an added N₂ molecule", "series": "N₂ molecules in amorphous Ga₂O₃, from site to site", "method": "Plane-wave PAW DFT in our DFT code, at the one k-point (¼, ¼, ¼) and at the film's own fixed lattice. r²SCAN found the structures, with the middle of a smooth cutoff at 330 eV in the searches and then at 540 eV. HSE06, DD-PBE0 and HISS are single points at those structures, at 510 eV. DD-PBE0 has 1/ε∞ = 0.307 of exact exchange, by the film's calculated ε∞, and HISS is a double range-separated hybrid. An even number of electrons was relaxed without spin, and then tested for a lower magnetic state in r²SCAN, but not in the hybrids. \"HSE06, relaxed\" is no single point, but has each structure converged again in HSE06. At each charge DFT relaxed starting structures about the site. Where a first round of those gave a form of the wanted sort, with an even number of electrons, a learned potential proposed more. The lowest form of that sort was taken, which needn't be the lowest in the cell. Where hops were searched, it then settled, step by step, into any lower minimum that it reaches with its charge kept, either over less than 0.2 eV or, if that minimum is no hop away, by a way no higher than its lowest hop. The film wasn't annealed about it. Only whole, neutral N₂ was searched. The first starts lay within about 3.5 Å of the chosen O, and were followed wherever they relaxed to. No dispersion correction was added, which would lower a molecule's energy in the film. Its turning and rattling are treated as harmonic vibrations, which is crude in a wide void. A formation energy counts from the free molecule at rest. The edges are from a 2×2×2 mesh through Γ. Electrons that spread over more than a quarter of the atoms are the band's, and give no value. Atoms' charges and spins, lengths and harmonic wavenumbers are r²SCAN's, the last with all but the defect's own atoms held. A free energy adds the ideal gases, those atoms' modes and an O₂'s spin states, less the chosen O's three modes for each O of the film that those atoms include or replace, and no other change in the film's vibrations or edges. To see whether the glass itself had relaxed, each of r²SCAN's forms was undone and relaxed, which can miss a gain. A form one hop away wasn't, and may include one. It's the end of a hop that was recorded, and others may end lower. In, Ga and Zn count as bonded to O, F or N within 2.65, 2.35 and 2.5 Å, and to Cl within 0.35 more. Two anions are bonded within 2.1 Å, or 2.3 with Cl. A metal's count of O leaves out an added O₂. Its bond to O is broken or made if it passes that length by 0.15 Å on both sides. Coordinates are in Å from the middle of the defect's anions, or from the O that has most of a lone hole, as are a form's distances to the chosen site and to other forms. The film's change leaves out any atom that is added or taken out, with its bonds.", "film's_making": "The film is modelled by 8 cubic, periodic and stoichiometric cells of 180 atoms, with no surface and no hydrogen of their own. A learned potential cooled each from a melt, at 10 K/ps from 1,900 to 700 K, at no pressure. r²SCAN relaxed the cells to zero pressure, though a cube keeps a shear stress of about 1 GPa, and aged them: it put a vacancy (neutral, and +2) or a proton at each O, or a hydride beside each metal atom, relaxed, undid that and relaxed again, and kept any form that was over 0.04 eV lower with no O–O or metal–metal bond. A wider search can still find lower ones. A sputtered or ALD film isn't made so, and its structure may differ.", "known_errors": "At 30 sites of ten such defects in three compositions, r²SCAN's search was repeated with up to twice the starts and other random shakes. Of their 55 forms, 51 kept their energy within 0.05 eV. The other four differed by 0.3 to 0.5 eV (20 to 35% of r²SCAN's mean gap), two each way, so a search can miss a lower form. In cells four times as large, relaxed again in r²SCAN at the lower cutoff and with no new search, 55 formation energies moved by 0.13 eV, and 39 levels by 0.12 (root mean squares; both about 9% of that gap). Those of charged added O, of two holes and of two trapped electrons moved by up to 0.5. At the same structures, 16 r²SCAN levels differed in VASP by 0.04 eV, and 47 formation energies by 0.08 (root mean squares; 3 and 6% of that gap).", "lab_check": "No energy or level of this defect in an amorphous film was compared with a measurement, so those and their trends with composition are unchecked.", "cell": {"atoms": "Ga72 O108", "side_Å": 12.88, "film's_density_g/cm³": 5.26}, "site": "cell 2, site 154, an O that was chosen beside its cell's widest void", "cell's_gap_eV": {"r²SCAN": 2.5, "HSE06": 3.67, "DD-PBE0": 4.98, "HISS": 4.73, "HSE06, relaxed": 3.7}, "charges": [{"charge": "0", "starting_structures": "24", "it_is": "an N₂ molecule", "bonds": ["N–N at 1.092 Å"], "its_anions": [{"atom": "N", "its_metals_(and_how_many_O_each_has)": "none", "Bader_charge_e": -0.03}, {"atom": "N", "its_metals_(and_how_many_O_each_has)": "none", "Bader_charge_e": -0.01}], "from_the_chosen_site_Å": 2.24, "film's_change": {"furthest_move": "O by 0.63 Å", "move_over_0.5_Å": "1 O", "bonds_made": "1 Ga–O"}, "atoms_within_3.5_Å_xyz": "N -0.36 -0.15 -0.39; N 0.36 0.15 0.39; O -1.98 1.70 0.78; O 1.69 -2.07 -0.62; O 2.41 1.09 -1.15; Ga 1.04 -1.81 -2.28; Ga -1.38 1.35 2.49; O 0.62 -0.22 -3.09; O 0.09 0.18 3.23; Ga 0.86 -3.16 0.62; O -3.09 -1.31 -0.27; O -0.96 2.30 -2.30; O -0.84 -3.34 -0.06; Ga -2.03 2.69 -0.75; O -2.57 -0.12 2.32; Ga -1.04 0.73 -3.26", "its_own_atoms'_wavenumbers_cm⁻¹": [2414, 227, 223, 126, 93, 73], "formation_energy_eV": {"r²SCAN": 0.46, "HSE06": 0.78, "DD-PBE0": 0.73, "HISS": 0.67, "HSE06, relaxed": 0.79}, "to_add_for_a_free_energy_eV": {"against": "1 bar of N₂", "100 °C": 0.55}}], "note_on_the_runs": "A run of rough relaxations has up to four, with the time of all and the steps of the longest.", "run_times": ["rough r²SCAN relaxations of a search, in our DFT code, 7 runs (180 to 182 atoms): 77 to 2,224 s each on 4 vCPUs (AMD EPYC, Intel Xeon).", "relaxations with a learned potential, and not DFT (182 atoms): 8 s on one shared H100.", "r²SCAN relaxation and single point, in our DFT code, 3 runs (180 to 182 atoms): 251 to 564 s each on 8 vCPUs (AMD EPYC, Intel Xeon).", "single points in HSE06, DD-PBE0, HISS, with the search for lower states, in our DFT code (182 atoms): 38 s on one H100.", "HSE06 relaxation and single point, in our DFT code (182 atoms): 29 s on one H100.", "r²SCAN force constants by finite differences, in our DFT code, 2 runs (180 to 182 atoms): 306 to 529 s each on 8 vCPUs (AMD EPYC, Intel Xeon).", "the molecule N₂ in each method, with its modes, in our DFT code (2 atoms): 323 s on 8 vCPUs (Intel Xeon).", "rough r²SCAN relaxations of a search, in our DFT code (180 atoms): 33 s on 8 vCPUs (AMD EPYC).", "single points in HSE06, DD-PBE0, HISS, with the search for lower states, in our DFT code (180 atoms): 35 s on one H200.", "HSE06 relaxation and single point, in our DFT code (180 atoms): 20 s on one H200.", "single points in r²SCAN, HSE06, DD-PBE0, HISS, with the search for lower states, in our DFT code (180 atoms): 117 s on one H200.", "single points in HSE06, with the search for lower states, in our DFT code (180 atoms): 35 s on one H200."]}